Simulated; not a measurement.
{"series": "Thermal ALD from RuCp2 and Al(CH3CH(CH2)CH3)3", "what_changes": "the film or its face", "about": "These values are gathered from the members' own records, and the series may have further members that aren't given here. A pair of members is compared in the methods that have both. The methods disagree on it if two put it in opposite orders, each by more than any stated margin, and it's otherwise too close to tell if one is within that margin. Signs are counted likewise. A percentage is null where the mean size is within the margin. Agreement between methods doesn't show that they're right.", "quantities": [{"quantity": "the lowest temperature at which one dose of the precursor by itself leaves a C atom a nm² in broken ligands, in K", "methods_and_checks": ["Our own mean-field simulations of thermal ALD on one face of the film, every 25 °C from 50 to 650 °C, with rate constants from plane-wave DFT: rev-vdW-DF2's structures and vibrations, and each functional's single points. Doses are 10 Pa of the precursor for 2 s and 100 Pa of each co-reactant for 10 s. optB88-vdW is close kin to rev-vdW-DF2, and RPBE has no dispersion, which can give a molecule a false barrier to landing. The model has only the film's own surface and buries free carbon only where a quantity says so, so it can miss the decomposition that ends a real window. It assumes that by-products never return, so that an uphill cycle can run, that a dose of Si or B limits itself, and that just one layer of a compound film can react in a cycle, and mixes freely. It also assumes that H and a co-reactant's own species don't crowd the precursor's, though in DFT's layers they do. Many windows rest on that, so a note gives rev-vdW-DF2's value with shared crowding where it differs. Each cycle has its own list of steps, whose choice can change a carbon-bearing precursor's growth hundreds of times, and decide whether there is any. A full layer can jam, since a step's products need their whole size in it, which can give a false lack of growth. Growth can be very sensitive to those sizes: making one residue 7% smaller cut one cycle's a hundredfold, and giving fragments that differ only in H their own sizes, in place of one, moved some onsets by over 200 K, in several functionals alike. Growth counts as the film's where it's near its composition, the precursor doesn't go on depositing with its residues, and no one foreign solid stays favoured, with over one atom a nm² of its foreign elements on the face, through all the doses (in unlimited growth, the precursor's) of the last cycle, or of most of the last ones where they swing. One usually is after some dose, so a real film may be impure. Growth doesn't count as self-limited where a longer dose of the precursor, or of a co-reactant with Al or Zn, was found to raise the deposit steeply, to several layers. All four functionals put every checked deposition from a halide, a carbonyl or RuO4 too far uphill, by about half of its enthalpy's mean size, so a lack of growth, or etching, may be false even where they agree. This model missed our pass mark against published processes (70% of each outcome right, and temperatures within 50 K, better than guessing their median and 75% in order). So did an earlier version, whose cases guided its changes. It ran at its own doses, on flat faces, and is fitted to no case, but wasn't built blind to any. Growth counted, self-limited or not, at any temperature that the paper tried, unless one foreign solid stayed favoured. The figures are rev-vdW-DF2's. Its new cases are too few for a pass. Of 6 processes that grew the metal, it grew it in 3, but all of those are just old cases with one more dose. In 6 that grew an oxide or a nitride, it grew no metal, but nothing else either. For 7 precursors, its temperatures of decomposition were a mean 219 K from the published ones (42% of the absolute temperature; +162 K with its sign), or 120 K (23%; +40 K) if their carbon can become graphite, against 85 K for guessing their median. Many of the published ones are only upper bounds, and one is disputed. On the old cases, which are no test of the changes, it grew the metal in 19 of the 24 that did (RPBE in 4, and rev-vdW-DF2 in 2 if every adsorbate crowds every other), and wrongly in 3 of the 11 that didn't. It was off by 78 K (16%; +58 K) in 18 lowest reported temperatures of growth, against 47 K for guessing, and by 267 K (50%; +255 K) in 8 of decomposition, or 126 K (24%; +37 K) with graphite, against 86 K. Temperatures outside 50 to 650 °C count as those ends, and without graphite 9 of the 15 precursors didn't decompose below 650 °C. Most of the processes that grew the metal burn the ligands of Ru, Rh or Ir, and none confirms the model's growth from a chloride, or of a silicide or an aluminide. The model also missed our pass mark on published processes for Co, Cu, Ni, Pt, W and four nitrides, with no silicide or aluminide among them. They were listed beforehand, but the model was then changed after runs on closely related cycles, and a few weren't calculated. In rev-vdW-DF2 it grew the metal in 13 of 15 that did (7 if every adsorbate crowds every other, and 4 in RPBE), though two of those were only a Cu precursor's own decomposition. The count stayed at 13 until more of nitrogen's steps were added, which made it 14, but that came after these results had been seen, so the gain is no test. It grew the metal in just 2 of 12 more that had been set aside as poorer tests. It grew a conducting nitride in 2 of 10 that did, and only from 450 °C. Of 28 that gave an oxide, another nitride or nothing, it wrongly grew the conductor in 11 (4 with that crowding), and nothing in 14. With O₂ or O₃ as the only co-reactant, all 12 processes of Co, Cu, Ni and W really gave oxides, but it gave the metal in 7. It was off by a mean 122 K (23% of the absolute temperature; +89 K with its sign) in 11 lowest reported temperatures of growth, most of all on the nitrides, against 79 K for guessing their median. In 11 temperatures of decomposition, many only bounds and none on Cu or Ni, it was off by 264 K (51%; +264 K), or 135 K (26%; +84 K) with graphite, against 66 K. Those figures count as 650 °C the 2 that didn't grow below that, and the 7 that didn't decompose (1 with graphite)."], "members": [{"member": "RuAl(100)", "note": "None up to 923 K in RPBE. The precursor's carbon has no sink in the model's main runs, so any that stays shuts the face, and limits the growth by assumption. A lack of deposition by the precursor alone, or a window's upper end, is therefore no sign that it's stable. In the other limit, if its carbon can also become graphite with no barrier, which may be too easy, the precursor alone first goes on depositing at 525 °C in rev-vdW-DF2. Only bare C atoms and chains become graphite, so any other fragments can jam the face, and delay that by over 100 K.", "rev-vdW-DF2": 723.0, "r²SCAN+rVV10": 748.0, "optB88-vdW": 623.0}, {"member": "RuAl(110)", "note": "None up to 923 K in RPBE. Perhaps lower in rev-vdW-DF2, r²SCAN+rVV10 and optB88-vdW. The precursor's carbon has no sink in the model's main runs, so any that stays shuts the face, and limits the growth by assumption. A lack of deposition by the precursor alone, or a window's upper end, is therefore no sign that it's stable. In the other limit, if its carbon can also become graphite with no barrier, which may be too easy, the precursor alone first goes on depositing at 250 °C in rev-vdW-DF2. Only bare C atoms and chains become graphite, so any other fragments can jam the face, and delay that by over 100 K.", "rev-vdW-DF2": 323.0, "r²SCAN+rVV10": 323.0, "optB88-vdW": 323.0}], "agreement": {"margin": 25.0, "all methods": {"on_each_member's_sign": {"agree": 2, "disagree": 0}, "on_each_pair's_order": {"agree": 1, "disagree": 0}}, "r²SCAN+rVV10 against rev-vdW-DF2": {"on_each_member's_sign": {"agree": 2, "disagree": 0}, "on_each_pair's_order": {"agree": 1, "disagree": 0}, "mean_difference": 12.5, "mean_absolute_difference_as_percent_of_the_mean_size": 2.4, "mean_absolute_difference_in_changes_between_members_as_percent_of_their_mean_size": 6.2}, "optB88-vdW against rev-vdW-DF2": {"on_each_member's_sign": {"agree": 2, "disagree": 0}, "on_each_pair's_order": {"agree": 1, "disagree": 0}, "mean_difference": -50.0, "mean_absolute_difference_as_percent_of_the_mean_size": 9.6, "mean_absolute_difference_in_changes_between_members_as_percent_of_their_mean_size": 25.0}}}, {"quantity": "the lowest temperature at which the precursor by itself goes on depositing if its carbon can also become graphite with no barrier, in K", "methods_and_checks": ["Our own mean-field simulations of thermal ALD on one face of the film, every 25 °C from 50 to 650 °C, with rate constants from plane-wave DFT: rev-vdW-DF2's structures and vibrations, and each functional's single points. Doses are 10 Pa of the precursor for 2 s and 100 Pa of each co-reactant for 10 s. optB88-vdW is close kin to rev-vdW-DF2, and RPBE has no dispersion, which can give a molecule a false barrier to landing. The model has only the film's own surface and buries free carbon only where a quantity says so, so it can miss the decomposition that ends a real window. It assumes that by-products never return, so that an uphill cycle can run, that a dose of Si or B limits itself, and that just one layer of a compound film can react in a cycle, and mixes freely. It also assumes that H and a co-reactant's own species don't crowd the precursor's, though in DFT's layers they do. Many windows rest on that, so a note gives rev-vdW-DF2's value with shared crowding where it differs. Each cycle has its own list of steps, whose choice can change a carbon-bearing precursor's growth hundreds of times, and decide whether there is any. A full layer can jam, since a step's products need their whole size in it, which can give a false lack of growth. Growth can be very sensitive to those sizes: making one residue 7% smaller cut one cycle's a hundredfold, and giving fragments that differ only in H their own sizes, in place of one, moved some onsets by over 200 K, in several functionals alike. Growth counts as the film's where it's near its composition, the precursor doesn't go on depositing with its residues, and no one foreign solid stays favoured, with over one atom a nm² of its foreign elements on the face, through all the doses (in unlimited growth, the precursor's) of the last cycle, or of most of the last ones where they swing. One usually is after some dose, so a real film may be impure. Growth doesn't count as self-limited where a longer dose of the precursor, or of a co-reactant with Al or Zn, was found to raise the deposit steeply, to several layers. All four functionals put every checked deposition from a halide, a carbonyl or RuO4 too far uphill, by about half of its enthalpy's mean size, so a lack of growth, or etching, may be false even where they agree. This model missed our pass mark against published processes (70% of each outcome right, and temperatures within 50 K, better than guessing their median and 75% in order). So did an earlier version, whose cases guided its changes. It ran at its own doses, on flat faces, and is fitted to no case, but wasn't built blind to any. Growth counted, self-limited or not, at any temperature that the paper tried, unless one foreign solid stayed favoured. The figures are rev-vdW-DF2's. Its new cases are too few for a pass. Of 6 processes that grew the metal, it grew it in 3, but all of those are just old cases with one more dose. In 6 that grew an oxide or a nitride, it grew no metal, but nothing else either. For 7 precursors, its temperatures of decomposition were a mean 219 K from the published ones (42% of the absolute temperature; +162 K with its sign), or 120 K (23%; +40 K) if their carbon can become graphite, against 85 K for guessing their median. Many of the published ones are only upper bounds, and one is disputed. On the old cases, which are no test of the changes, it grew the metal in 19 of the 24 that did (RPBE in 4, and rev-vdW-DF2 in 2 if every adsorbate crowds every other), and wrongly in 3 of the 11 that didn't. It was off by 78 K (16%; +58 K) in 18 lowest reported temperatures of growth, against 47 K for guessing, and by 267 K (50%; +255 K) in 8 of decomposition, or 126 K (24%; +37 K) with graphite, against 86 K. Temperatures outside 50 to 650 °C count as those ends, and without graphite 9 of the 15 precursors didn't decompose below 650 °C. Most of the processes that grew the metal burn the ligands of Ru, Rh or Ir, and none confirms the model's growth from a chloride, or of a silicide or an aluminide. The model also missed our pass mark on published processes for Co, Cu, Ni, Pt, W and four nitrides, with no silicide or aluminide among them. They were listed beforehand, but the model was then changed after runs on closely related cycles, and a few weren't calculated. In rev-vdW-DF2 it grew the metal in 13 of 15 that did (7 if every adsorbate crowds every other, and 4 in RPBE), though two of those were only a Cu precursor's own decomposition. The count stayed at 13 until more of nitrogen's steps were added, which made it 14, but that came after these results had been seen, so the gain is no test. It grew the metal in just 2 of 12 more that had been set aside as poorer tests. It grew a conducting nitride in 2 of 10 that did, and only from 450 °C. Of 28 that gave an oxide, another nitride or nothing, it wrongly grew the conductor in 11 (4 with that crowding), and nothing in 14. With O₂ or O₃ as the only co-reactant, all 12 processes of Co, Cu, Ni and W really gave oxides, but it gave the metal in 7. It was off by a mean 122 K (23% of the absolute temperature; +89 K with its sign) in 11 lowest reported temperatures of growth, most of all on the nitrides, against 79 K for guessing their median. In 11 temperatures of decomposition, many only bounds and none on Cu or Ni, it was off by 264 K (51%; +264 K), or 135 K (26%; +84 K) with graphite, against 66 K. Those figures count as 650 °C the 2 that didn't grow below that, and the 7 that didn't decompose (1 with graphite)."], "members": [{"member": "RuAl(100)", "note": "No temperature can be given in RPBE. The precursor's carbon has no sink in the model's main runs, so any that stays shuts the face, and limits the growth by assumption. A lack of deposition by the precursor alone, or a window's upper end, is therefore no sign that it's stable. In the other limit, if its carbon can also become graphite with no barrier, which may be too easy, the precursor alone first goes on depositing at 525 °C in rev-vdW-DF2. Only bare C atoms and chains become graphite, so any other fragments can jam the face, and delay that by over 100 K.", "rev-vdW-DF2": 798.0, "r²SCAN+rVV10": 848.0, "optB88-vdW": 748.0}, {"member": "RuAl(110)", "note": "No temperature can be given in RPBE. The precursor's carbon has no sink in the model's main runs, so any that stays shuts the face, and limits the growth by assumption. A lack of deposition by the precursor alone, or a window's upper end, is therefore no sign that it's stable. In the other limit, if its carbon can also become graphite with no barrier, which may be too easy, the precursor alone first goes on depositing at 250 °C in rev-vdW-DF2. Only bare C atoms and chains become graphite, so any other fragments can jam the face, and delay that by over 100 K.", "rev-vdW-DF2": 523.0, "r²SCAN+rVV10": 548.0, "optB88-vdW": 548.0}], "agreement": {"margin": 25.0, "all methods": {"on_each_member's_sign": {"agree": 2, "disagree": 0}, "on_each_pair's_order": {"agree": 1, "disagree": 0}}, "r²SCAN+rVV10 against rev-vdW-DF2": {"on_each_member's_sign": {"agree": 2, "disagree": 0}, "on_each_pair's_order": {"agree": 1, "disagree": 0}, "mean_difference": 37.5, "mean_absolute_difference_as_percent_of_the_mean_size": 5.7, "mean_absolute_difference_in_changes_between_members_as_percent_of_their_mean_size": 9.1}, "optB88-vdW against rev-vdW-DF2": {"on_each_member's_sign": {"agree": 2, "disagree": 0}, "on_each_pair's_order": {"agree": 1, "disagree": 0}, "mean_difference": -12.5, "mean_absolute_difference_as_percent_of_the_mean_size": 5.7, "mean_absolute_difference_in_changes_between_members_as_percent_of_their_mean_size": 27.3}}}, {"quantity": "the width of the film's window of self-limited growth up to 400 °C, in K (25 for each temperature in it)", "methods_and_checks": ["Our own mean-field simulations of thermal ALD on one face of the film, every 25 °C from 50 to 650 °C, with rate constants from plane-wave DFT: rev-vdW-DF2's structures and vibrations, and each functional's single points. Doses are 10 Pa of the precursor for 2 s and 100 Pa of each co-reactant for 10 s. optB88-vdW is close kin to rev-vdW-DF2, and RPBE has no dispersion, which can give a molecule a false barrier to landing. The model has only the film's own surface and buries free carbon only where a quantity says so, so it can miss the decomposition that ends a real window. It assumes that by-products never return, so that an uphill cycle can run, that a dose of Si or B limits itself, and that just one layer of a compound film can react in a cycle, and mixes freely. It also assumes that H and a co-reactant's own species don't crowd the precursor's, though in DFT's layers they do. Many windows rest on that, so a note gives rev-vdW-DF2's value with shared crowding where it differs. Each cycle has its own list of steps, whose choice can change a carbon-bearing precursor's growth hundreds of times, and decide whether there is any. A full layer can jam, since a step's products need their whole size in it, which can give a false lack of growth. Growth can be very sensitive to those sizes: making one residue 7% smaller cut one cycle's a hundredfold, and giving fragments that differ only in H their own sizes, in place of one, moved some onsets by over 200 K, in several functionals alike. Growth counts as the film's where it's near its composition, the precursor doesn't go on depositing with its residues, and no one foreign solid stays favoured, with over one atom a nm² of its foreign elements on the face, through all the doses (in unlimited growth, the precursor's) of the last cycle, or of most of the last ones where they swing. One usually is after some dose, so a real film may be impure. Growth doesn't count as self-limited where a longer dose of the precursor, or of a co-reactant with Al or Zn, was found to raise the deposit steeply, to several layers. All four functionals put every checked deposition from a halide, a carbonyl or RuO4 too far uphill, by about half of its enthalpy's mean size, so a lack of growth, or etching, may be false even where they agree. This model missed our pass mark against published processes (70% of each outcome right, and temperatures within 50 K, better than guessing their median and 75% in order). So did an earlier version, whose cases guided its changes. It ran at its own doses, on flat faces, and is fitted to no case, but wasn't built blind to any. Growth counted, self-limited or not, at any temperature that the paper tried, unless one foreign solid stayed favoured. The figures are rev-vdW-DF2's. Its new cases are too few for a pass. Of 6 processes that grew the metal, it grew it in 3, but all of those are just old cases with one more dose. In 6 that grew an oxide or a nitride, it grew no metal, but nothing else either. For 7 precursors, its temperatures of decomposition were a mean 219 K from the published ones (42% of the absolute temperature; +162 K with its sign), or 120 K (23%; +40 K) if their carbon can become graphite, against 85 K for guessing their median. Many of the published ones are only upper bounds, and one is disputed. On the old cases, which are no test of the changes, it grew the metal in 19 of the 24 that did (RPBE in 4, and rev-vdW-DF2 in 2 if every adsorbate crowds every other), and wrongly in 3 of the 11 that didn't. It was off by 78 K (16%; +58 K) in 18 lowest reported temperatures of growth, against 47 K for guessing, and by 267 K (50%; +255 K) in 8 of decomposition, or 126 K (24%; +37 K) with graphite, against 86 K. Temperatures outside 50 to 650 °C count as those ends, and without graphite 9 of the 15 precursors didn't decompose below 650 °C. Most of the processes that grew the metal burn the ligands of Ru, Rh or Ir, and none confirms the model's growth from a chloride, or of a silicide or an aluminide. The model also missed our pass mark on published processes for Co, Cu, Ni, Pt, W and four nitrides, with no silicide or aluminide among them. They were listed beforehand, but the model was then changed after runs on closely related cycles, and a few weren't calculated. In rev-vdW-DF2 it grew the metal in 13 of 15 that did (7 if every adsorbate crowds every other, and 4 in RPBE), though two of those were only a Cu precursor's own decomposition. The count stayed at 13 until more of nitrogen's steps were added, which made it 14, but that came after these results had been seen, so the gain is no test. It grew the metal in just 2 of 12 more that had been set aside as poorer tests. It grew a conducting nitride in 2 of 10 that did, and only from 450 °C. Of 28 that gave an oxide, another nitride or nothing, it wrongly grew the conductor in 11 (4 with that crowding), and nothing in 14. With O₂ or O₃ as the only co-reactant, all 12 processes of Co, Cu, Ni and W really gave oxides, but it gave the metal in 7. It was off by a mean 122 K (23% of the absolute temperature; +89 K with its sign) in 11 lowest reported temperatures of growth, most of all on the nitrides, against 79 K for guessing their median. In 11 temperatures of decomposition, many only bounds and none on Cu or Ni, it was off by 264 K (51%; +264 K), or 135 K (26%; +84 K) with graphite, against 66 K. Those figures count as 650 °C the 2 that didn't grow below that, and the 7 that didn't decompose (1 with graphite)."], "members": [{"member": "RuAl(100)", "note": "The precursor's carbon has no sink in the model's main runs, so any that stays shuts the face, and limits the growth by assumption. A lack of deposition by the precursor alone, or a window's upper end, is therefore no sign that it's stable. In the other limit, if its carbon can also become graphite with no barrier, which may be too easy, the precursor alone first goes on depositing at 525 °C in rev-vdW-DF2. Only bare C atoms and chains become graphite, so any other fragments can jam the face, and delay that by over 100 K.", "rev-vdW-DF2": 0.0, "r²SCAN+rVV10": 0.0, "optB88-vdW": 0.0, "RPBE": 0.0}, {"member": "RuAl(110)", "note": "The precursor's carbon has no sink in the model's main runs, so any that stays shuts the face, and limits the growth by assumption. A lack of deposition by the precursor alone, or a window's upper end, is therefore no sign that it's stable. In the other limit, if its carbon can also become graphite with no barrier, which may be too easy, the precursor alone first goes on depositing at 250 °C in rev-vdW-DF2. Only bare C atoms and chains become graphite, so any other fragments can jam the face, and delay that by over 100 K.", "rev-vdW-DF2": 0.0, "r²SCAN+rVV10": 0.0, "optB88-vdW": 0.0, "RPBE": 0.0}], "agreement": {"margin": 25.0, "all methods but RPBE": {"on_each_member's_sign": {"agree": 0, "disagree": 0, "too_close_to_tell": 2}, "on_each_pair's_order": {"agree": 0, "disagree": 0, "too_close_to_tell": 1}}, "all methods": {"on_each_member's_sign": {"agree": 0, "disagree": 0, "too_close_to_tell": 2}, "on_each_pair's_order": {"agree": 0, "disagree": 0, "too_close_to_tell": 1}}, "r²SCAN+rVV10 against rev-vdW-DF2": {"on_each_member's_sign": {"agree": 0, "disagree": 0, "too_close_to_tell": 2}, "on_each_pair's_order": {"agree": 0, "disagree": 0, "too_close_to_tell": 1}, "mean_difference": 0.0, "mean_absolute_difference_as_percent_of_the_mean_size": null, "mean_absolute_difference_in_changes_between_members_as_percent_of_their_mean_size": null}, "optB88-vdW against rev-vdW-DF2": {"on_each_member's_sign": {"agree": 0, "disagree": 0, "too_close_to_tell": 2}, "on_each_pair's_order": {"agree": 0, "disagree": 0, "too_close_to_tell": 1}, "mean_difference": 0.0, "mean_absolute_difference_as_percent_of_the_mean_size": null, "mean_absolute_difference_in_changes_between_members_as_percent_of_their_mean_size": null}, "RPBE against rev-vdW-DF2": {"on_each_member's_sign": {"agree": 0, "disagree": 0, "too_close_to_tell": 2}, "on_each_pair's_order": {"agree": 0, "disagree": 0, "too_close_to_tell": 1}, "mean_difference": 0.0, "mean_absolute_difference_as_percent_of_the_mean_size": null, "mean_absolute_difference_in_changes_between_members_as_percent_of_their_mean_size": null}}}]}